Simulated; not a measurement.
{"formula": "Ba2YAg5Se6", "space_group": "C2/m", "property": "effective masses", "method": {"name": "r²SCAN+rVV10 without spin–orbit coupling or phonons, as the bare bands' conductivity masses, averaged over each edge's carriers at 300 K", "program": "The DFT code and BoltzTraP2 26.3.1", "known_error": "In our tests against HSE06 with spin–orbit coupling, r²SCAN's mean masses were 8% off for the electrons of 12 semiconductors and 13% off for the holes of nine, which were mostly too light."}, "notes": ["A carrier's mass is the harmonic mean over directions.", "The distance to the next band is the least at one k-point, among the states within 0.1 eV of the edge.", "Coordinates of k are in the reciprocal axes of the conventional cell.", "The remaining notes are on the crystal's structure and ground state.", "r²SCAN+rVV10 puts Cu's and Ag's filled d levels too high, so such a compound's gap is typically 0.6 to 1.1 eV too narrow, and can close."], "structure": {"cell": {"a": 14.262, "b": 4.336, "c": 11.468, "beta": 93.48}, "sites": [["Ag", "2a", 0, 0, 0], ["Ag", "4i", 0.0243, 0, 0.2505], ["Ag", "4i", 0.3665, 0, 0.0388], ["Ba", "4i", 0.2523, 0, 0.7079], ["Y", "2d", 0, 0.5, 0.5], ["Se", "4i", 0.1296, 0, 0.4537], ["Se", "4i", 0.1632, 0, 0.0966], ["Se", "4i", 0.4166, 0, 0.2646]], "relaxed_in": "r²SCAN+rVV10", "starting_structure": "a guess, made by putting other elements into another crystal's structure, and relaxing or resizing it with learned potentials"}, "values": {"electron_mass_mₑ": 0.61, "electron_masses_by_direction_mₑ": {"along b": 0.32, "at 17° from a": 0.73, "at 17° from the normal to the ab plane": 2.5}, "electron_density_of_states_mass_mₑ": 0.73, "effective_density_of_conduction_states_at_300_K_per_cm3": 1.6e+19, "conduction_bottom_at": "zone-boundary point k = (1, 0, −0.5)", "distance_to_the_next_conduction_band_eV": 0.52, "hole_mass_mₑ": 0.73, "hole_masses_by_direction_mₑ": {"along b": 0.38, "at 24° from [10−1]": 1.0, "at 11° from [101]": 2.0}, "hole_density_of_states_mass_mₑ": 0.83, "effective_density_of_valence_states_at_300_K_per_cm3": 1.9e+19, "valence_top_at": "Γ", "distance_to_the_next_valence_band_eV": 0.25}, "ground_state": {"method": "r²SCAN+rVV10", "program": "dft", "energy_above_hull_meV_per_atom": 0, "magnetic_order": "none"}, "run_times": {"this_property": ["r²SCAN+rVV10 single point with band energies, 6 runs (14 atoms, 24 k-points): from 12 s (bands at 50 k-points) to 40 s (bands at 205 k-points) on 16 vCPUs (AMD EPYC), summing to 2.5 min.", "BoltzTraP2, band interpolation and Boltzmann transport (14 atoms, 5 bands, 546 irreducible k-points): 25 s on 4 vCPUs (Intel Xeon).", "Together these used 41 vCPU-minutes."]}}